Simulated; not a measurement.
{"series": "added HF, on bare GaN(10-10)", "what_changes": "the coverage", "about": "These values are gathered from the members' own records, and the series may have further members that aren't given here. A pair of members is compared in the methods that have both. The methods disagree on it if two put it in opposite orders, each by more than any stated margin, and it's otherwise too close to tell if one is within that margin. Signs are counted likewise. A percentage is null where the mean size is within the margin. Agreement between methods doesn't show that they're right.", "quantities": [{"quantity": "the mean energy of HF(g) → HF(surface, split or whole), in eV", "methods_and_checks": ["r²SCAN+rVV10, on the lowest structures that a search on learned potentials and DFT's relaxations found. A mean or a change counts from the starting surface. RPBE, rev-vdW-DF2 and HSE06 are single points on the r²SCAN+rVV10 structures and lattice, and of those only rev-vdW-DF2 has dispersion. The cell keeps the untreated lattice, so a modified layer can be strained. Energies have no zero-point, thermal or spin–orbit terms, and none is a barrier. These values haven't been checked against measurements."], "members": [{"member": "1.0 per nm², or 1/6 for each (1×1) cell of the unreconstructed face", "note": "The added atoms lie on the surface, and break none of its back bonds. Still whole: 0 of the 1 HF.", "r²SCAN+rVV10": -2.81, "RPBE": -2.26, "rev-vdW-DF2": -2.53, "HSE06": -2.62}, {"member": "2.0 per nm², or 1/3 for each (1×1) cell of the unreconstructed face", "note": "The added atoms lie on the surface, and break none of its back bonds. Still whole: 0 of the 2 HF.", "r²SCAN+rVV10": -3.03, "RPBE": -2.47, "rev-vdW-DF2": -2.75, "HSE06": -2.84}, {"member": "3.0 per nm², or 1/2 for each (1×1) cell of the unreconstructed face", "note": "The added atoms lie on the surface, and break none of its back bonds. Still whole: 0 of the 3 HF.", "r²SCAN+rVV10": -2.9, "RPBE": -2.33, "rev-vdW-DF2": -2.62, "HSE06": -2.7}, {"member": "4.1 per nm², or 2/3 for each (1×1) cell of the unreconstructed face", "note": "The added atoms lie on the surface, and break none of its back bonds. Still whole: 0 of the 4 HF.", "r²SCAN+rVV10": -2.94, "RPBE": -2.37, "rev-vdW-DF2": -2.67, "HSE06": -2.73}, {"member": "6.1 per nm², or 1 for each (1×1) cell of the unreconstructed face", "note": "The added atoms lie on the surface, and break none of its back bonds. Still whole: 0 of the 6 HF.", "r²SCAN+rVV10": -2.85, "RPBE": -2.25, "rev-vdW-DF2": -2.57, "HSE06": -2.62}, {"member": "9.1 per nm², or 3/2 for each (1×1) cell of the unreconstructed face", "note": "Back bonds broken in the cell: 3. Added atoms that lie beneath a neighbour, other than H on N, O or a halogen: 0. Still whole: 0 of the 9 HF. Formed, and still on the surface: 1 NH₄⁺.", "r²SCAN+rVV10": -2.18, "RPBE": -1.6, "rev-vdW-DF2": -1.94, "HSE06": -1.93}], "agreement": {"margin": 0.03, "all methods": {"on_each_member's_sign": {"agree": 6, "disagree": 0}, "on_each_pair's_order": {"agree": 13, "disagree": 0, "too_close_to_tell": 2}}, "RPBE against r²SCAN+rVV10": {"on_each_member's_sign": {"agree": 6, "disagree": 0}, "on_each_pair's_order": {"agree": 14, "disagree": 0, "too_close_to_tell": 1}, "mean_difference": 0.572, "mean_absolute_difference_as_percent_of_the_mean_size": 20.5, "mean_absolute_difference_in_changes_between_members_as_percent_of_their_mean_size": 6.6}, "rev-vdW-DF2 against r²SCAN+rVV10": {"on_each_member's_sign": {"agree": 6, "disagree": 0}, "on_each_pair's_order": {"agree": 15, "disagree": 0}, "mean_difference": 0.272, "mean_absolute_difference_as_percent_of_the_mean_size": 9.8, "mean_absolute_difference_in_changes_between_members_as_percent_of_their_mean_size": 4.9}, "HSE06 against r²SCAN+rVV10": {"on_each_member's_sign": {"agree": 6, "disagree": 0}, "on_each_pair's_order": {"agree": 13, "disagree": 0, "too_close_to_tell": 2}, "mean_difference": 0.212, "mean_absolute_difference_as_percent_of_the_mean_size": 7.6, "mean_absolute_difference_in_changes_between_members_as_percent_of_their_mean_size": 9.2}}}, {"quantity": "the rise of the vacuum level over the slab's inside, in eV", "methods_and_checks": [{"for": ["1.0 per nm², or 1/6 for each (1×1) cell of the unreconstructed face", "2.0 per nm², or 1/3 for each (1×1) cell of the unreconstructed face", "3.0 per nm², or 1/2 for each (1×1) cell of the unreconstructed face", "4.1 per nm², or 2/3 for each (1×1) cell of the unreconstructed face", "6.1 per nm², or 1 for each (1×1) cell of the unreconstructed face"], "about": "r²SCAN+rVV10, on the lowest structures that a search on learned potentials and DFT's relaxations found. A mean or a change counts from the starting surface. RPBE, rev-vdW-DF2 and HSE06 are single points on the r²SCAN+rVV10 structures and lattice, and of those only rev-vdW-DF2 has dispersion. The cell keeps the untreated lattice, so a modified layer can be strained. Energies have no zero-point, thermal or spin–orbit terms, and none is a barrier. These values haven't been checked against measurements."}, {"for": ["9.1 per nm², or 3/2 for each (1×1) cell of the unreconstructed face"], "about": "r²SCAN+rVV10, on the lowest structures that a search on learned potentials and DFT's relaxations found. A mean or a change counts from the starting surface. RPBE, rev-vdW-DF2 and HSE06 are single points on the r²SCAN+rVV10 structures and lattice, and of those only rev-vdW-DF2 has dispersion. The cell keeps the untreated lattice, so a modified layer can be strained. Energies have no zero-point, thermal or spin–orbit terms, and none is a barrier. These values haven't been checked against measurements. A rebuilt layer's shift of levels depends on the structure that its search ended in, which all the methods share. In 76 such layers a second search moved it by a mean 22% (0.24 eV) in r²SCAN+rVV10, and by up to 2 eV, with a change of sign. It moved 78 plain overlayers' shifts by a mean 4%, and seven of those by 0.05 to 0.5 eV."}], "members": [{"member": "1.0 per nm², or 1/6 for each (1×1) cell of the unreconstructed face", "r²SCAN+rVV10": 0.45, "RPBE": 0.45, "rev-vdW-DF2": 0.43, "HSE06": 0.49}, {"member": "2.0 per nm², or 1/3 for each (1×1) cell of the unreconstructed face", "r²SCAN+rVV10": 0.77, "RPBE": 0.77, "rev-vdW-DF2": 0.73, "HSE06": 0.84}, {"member": "3.0 per nm², or 1/2 for each (1×1) cell of the unreconstructed face", "r²SCAN+rVV10": 1.16, "RPBE": 1.16, "rev-vdW-DF2": 1.1, "HSE06": 1.28}, {"member": "4.1 per nm², or 2/3 for each (1×1) cell of the unreconstructed face", "r²SCAN+rVV10": 1.42, "RPBE": 1.42, "rev-vdW-DF2": 1.33, "HSE06": 1.57}, {"member": "6.1 per nm², or 1 for each (1×1) cell of the unreconstructed face", "r²SCAN+rVV10": 1.93, "RPBE": 1.93, "rev-vdW-DF2": 1.81, "HSE06": 2.15}, {"member": "9.1 per nm², or 3/2 for each (1×1) cell of the unreconstructed face", "r²SCAN+rVV10": 0.4, "RPBE": 0.42, "rev-vdW-DF2": 0.31, "HSE06": 0.61}], "agreement": {"margin": 0.03, "all methods": {"on_each_member's_sign": {"agree": 6, "disagree": 0}, "on_each_pair's_order": {"agree": 14, "disagree": 1}}, "RPBE against r²SCAN+rVV10": {"on_each_member's_sign": {"agree": 6, "disagree": 0}, "on_each_pair's_order": {"agree": 14, "disagree": 0, "too_close_to_tell": 1}, "mean_difference": 0.00333, "mean_absolute_difference_as_percent_of_the_mean_size": 0.3, "mean_absolute_difference_in_changes_between_members_as_percent_of_their_mean_size": 0.9}, "rev-vdW-DF2 against r²SCAN+rVV10": {"on_each_member's_sign": {"agree": 6, "disagree": 0}, "on_each_pair's_order": {"agree": 15, "disagree": 0}, "mean_difference": -0.07, "mean_absolute_difference_as_percent_of_the_mean_size": 6.9, "mean_absolute_difference_in_changes_between_members_as_percent_of_their_mean_size": 6.2}, "HSE06 against r²SCAN+rVV10": {"on_each_member's_sign": {"agree": 6, "disagree": 0}, "on_each_pair's_order": {"agree": 14, "disagree": 1}, "mean_difference": 0.135, "mean_absolute_difference_as_percent_of_the_mean_size": 13.2, "mean_absolute_difference_in_changes_between_members_as_percent_of_their_mean_size": 12.3}}}, {"quantity": "the energy to take off GaF₃(g), in eV", "methods_and_checks": ["r²SCAN+rVV10. Each value is one local removal from the lowest structure that a search found, with ligands from within 5 Å. What stays behind was only relaxed, so a value is an upper bound, and can jump by several eV between members with the atom that was within reach and how well its hole heals. All the methods share those structures, so their agreement doesn't make such a jump a trend in etching. None has been checked against a measurement. RPBE, rev-vdW-DF2 and HSE06 are single points on the r²SCAN+rVV10 structures and lattice, and of those only rev-vdW-DF2 has dispersion. The cell keeps the untreated lattice, so a modified layer can be strained. Energies have no zero-point, thermal or spin–orbit terms, and none is a barrier."], "members": [{"member": "3.0 per nm², or 1/2 for each (1×1) cell of the unreconstructed face", "note": "Bonds cut: 3 Ga–N and 2 Ga–F. It had 1 of its 3 ligands, and took 2 from other atoms.", "r²SCAN+rVV10": 7.03, "RPBE": 5.25, "rev-vdW-DF2": 6.31, "HSE06": 6.43}, {"member": "4.1 per nm², or 2/3 for each (1×1) cell of the unreconstructed face", "note": "Bonds cut: 3 Ga–N and 2 Ga–F. It had 1 of its 3 ligands, and took 2 from other atoms.", "r²SCAN+rVV10": 7.03, "RPBE": 5.23, "rev-vdW-DF2": 6.32, "HSE06": 6.38}, {"member": "6.1 per nm², or 1 for each (1×1) cell of the unreconstructed face", "note": "Bonds cut: 3 Ga–N and 2 Ga–F. It had 1 of its 3 ligands, and took 2 from other atoms.", "r²SCAN+rVV10": 7.24, "RPBE": 5.39, "rev-vdW-DF2": 6.57, "HSE06": 6.49}, {"member": "9.1 per nm², or 3/2 for each (1×1) cell of the unreconstructed face", "note": "Bonds cut: 2 Ga–N and 1 Ga–F. It had 3 of its 3 ligands already.", "r²SCAN+rVV10": 3.74, "RPBE": 1.64, "rev-vdW-DF2": 3.09, "HSE06": 2.77}], "agreement": {"margin": 0.03, "all methods": {"on_each_member's_sign": {"agree": 4, "disagree": 0}, "on_each_pair's_order": {"agree": 5, "disagree": 0, "too_close_to_tell": 1}}, "RPBE against r²SCAN+rVV10": {"on_each_member's_sign": {"agree": 4, "disagree": 0}, "on_each_pair's_order": {"agree": 5, "disagree": 0, "too_close_to_tell": 1}, "mean_difference": -1.88, "mean_absolute_difference_as_percent_of_the_mean_size": 30.1, "mean_absolute_difference_in_changes_between_members_as_percent_of_their_mean_size": 9.6}, "rev-vdW-DF2 against r²SCAN+rVV10": {"on_each_member's_sign": {"agree": 4, "disagree": 0}, "on_each_pair's_order": {"agree": 5, "disagree": 0, "too_close_to_tell": 1}, "mean_difference": -0.688, "mean_absolute_difference_as_percent_of_the_mean_size": 11.0, "mean_absolute_difference_in_changes_between_members_as_percent_of_their_mean_size": 2.4}, "HSE06 against r²SCAN+rVV10": {"on_each_member's_sign": {"agree": 4, "disagree": 0}, "on_each_pair's_order": {"agree": 5, "disagree": 0, "too_close_to_tell": 1}, "mean_difference": -0.743, "mean_absolute_difference_as_percent_of_the_mean_size": 11.9, "mean_absolute_difference_in_changes_between_members_as_percent_of_their_mean_size": 11.5}}}, {"quantity": "the energy to take off NH₃(g), in eV", "methods_and_checks": ["r²SCAN+rVV10. Each value is one local removal from the lowest structure that a search found, with ligands from within 5 Å. What stays behind was only relaxed, so a value is an upper bound, and can jump by several eV between members with the atom that was within reach and how well its hole heals. All the methods share those structures, so their agreement doesn't make such a jump a trend in etching. None has been checked against a measurement. RPBE, rev-vdW-DF2 and HSE06 are single points on the r²SCAN+rVV10 structures and lattice, and of those only rev-vdW-DF2 has dispersion. The cell keeps the untreated lattice, so a modified layer can be strained. Energies have no zero-point, thermal or spin–orbit terms, and none is a barrier."], "members": [{"member": "3.0 per nm², or 1/2 for each (1×1) cell of the unreconstructed face", "note": "Bonds cut: 3 Ga–N and 2 N–H. It had 1 of its 3 ligands, and took 2 from other atoms. With the rest in its lowest known form it would be 4.38 eV in r²SCAN+rVV10.", "r²SCAN+rVV10": 6.21, "RPBE": 4.75, "rev-vdW-DF2": 5.69, "HSE06": 5.84}, {"member": "4.1 per nm², or 2/3 for each (1×1) cell of the unreconstructed face", "note": "Bonds cut: 3 Ga–N and 2 N–H. It had 1 of its 3 ligands, and took 2 from other atoms.", "r²SCAN+rVV10": 6.43, "RPBE": 4.96, "rev-vdW-DF2": 5.91, "HSE06": 6.05}, {"member": "6.1 per nm², or 1 for each (1×1) cell of the unreconstructed face", "note": "Bonds cut: 3 Ga–N and 2 N–H. It had 1 of its 3 ligands, and took 2 from other atoms.", "r²SCAN+rVV10": 5.77, "RPBE": 4.68, "rev-vdW-DF2": 5.38, "HSE06": 5.54}, {"member": "9.1 per nm², or 3/2 for each (1×1) cell of the unreconstructed face", "note": "Bonds cut: 1 N–H. It had 3 of its 3 ligands already.", "r²SCAN+rVV10": 1.97, "RPBE": 1.34, "rev-vdW-DF2": 1.82, "HSE06": 1.69}], "agreement": {"margin": 0.03, "all methods": {"on_each_member's_sign": {"agree": 4, "disagree": 0}, "on_each_pair's_order": {"agree": 6, "disagree": 0}}, "RPBE against r²SCAN+rVV10": {"on_each_member's_sign": {"agree": 4, "disagree": 0}, "on_each_pair's_order": {"agree": 6, "disagree": 0}, "mean_difference": -1.16, "mean_absolute_difference_as_percent_of_the_mean_size": 22.8, "mean_absolute_difference_in_changes_between_members_as_percent_of_their_mean_size": 20.9}, "rev-vdW-DF2 against r²SCAN+rVV10": {"on_each_member's_sign": {"agree": 4, "disagree": 0}, "on_each_pair's_order": {"agree": 6, "disagree": 0}, "mean_difference": -0.395, "mean_absolute_difference_as_percent_of_the_mean_size": 7.8, "mean_absolute_difference_in_changes_between_members_as_percent_of_their_mean_size": 9.0}, "HSE06 against r²SCAN+rVV10": {"on_each_member's_sign": {"agree": 4, "disagree": 0}, "on_each_pair's_order": {"agree": 6, "disagree": 0}, "mean_difference": -0.315, "mean_absolute_difference_as_percent_of_the_mean_size": 6.2, "mean_absolute_difference_in_changes_between_members_as_percent_of_their_mean_size": 3.9}}}]}